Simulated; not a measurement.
{"formula": "FrNaS", "space_group": "P4/nmm", "property": "orbital make-up of the electronic states", "method": {"name": "r²SCAN+rVV10, with Löwdin's projections of the states", "program": "our DFT code", "known_error": "In our tests on 61 crystals, our DFT code and VASP agreed within 0.05 eV on a centre and 1 point on a share nine times in ten, but another choice of orbitals often changes a share by 10 to 60% of itself, and typically moves a centre by 0.1 eV, or by 0.3 for an early metal's d and 0.7 for a metal's p."}, "notes": ["Our DFT code projects the states on free atoms' orbitals, made orthogonal by Löwdin's method, and our own script averages over energy, so counts and shares are approximate.", "A shell's centre is the mean energy of the middle 80% of its filled states, over all its element's atoms, and its marks are the means around their 10% and 90% points. Its count includes its share of the bonds, so a formally empty shell has one too.", "Energies are from the valence-band top, and states are counted down to −17 eV. A shell may have gaps between its marks, so its centre is a mean and needn't be a level. Weight in a distant band can pull a mark far out, and the centre too.", "The shares of the highest filled and the lowest empty state are means over any states that are degenerate with them. Those within 0.3 eV can differ, since a flatter band nearby can outweigh that state.", "The values leave out spin–orbit coupling.", "The remaining notes are on the crystal's structure and ground state.", "Rough estimates, from structures that learned potentials relaxed, put some other structures of this formula higher, and DFT didn't calculate them.", "Nearly all the compounds of Fr from which the hull is built are copies of like elements' compounds, so a missing competing phase is likelier than usual.", "The gap in r²SCAN+rVV10 is typically 20 to 30% too narrow, by our tests."], "caution": "Some of these results are doubtful; see the notes after them.", "values": {"filled_shells": {"S 3p": {"electrons_per_atom": 5.4, "centre_eV": -0.56, "lower_mark_eV": -1.2, "upper_mark_eV": -0.2}}, "shares_within_0.3_eV_of_the_valence_band_top_percent": {"S 3p": 95, "the rest": 5}, "shares_within_0.3_eV_of_the_conduction_band_bottom_percent": {"S 3p": 4, "the rest": 96}, "shares_of_the_highest_filled_state_percent": {"S 3p": 97, "the rest": 3}, "shares_of_the_lowest_empty_state_percent": {"the rest": 100}}, "structure": {"origin_choice": 2, "cell": {"a": 4.8, "c": 7.976}, "sites": [["Fr", "2c", 0.25, 0.25, 0.351], ["Na", "2a", 0.75, 0.25, 0], ["S", "2c", 0.25, 0.25, 0.8138]], "relaxed_in": "r²SCAN+rVV10", "starting_structure": "a guess, made by putting other elements into another crystal's structure, with its cell estimated from like compounds, by learned potentials and a fit to DFT's volumes"}, "ground_state": {"method": "r²SCAN+rVV10", "program": "our DFT code", "energy_above_hull_meV_per_atom": 0, "magnetic_order": "none"}, "notes_on_the_results": {"notes": ["The rest of the states lies in shells that aren't named, such as most elements' outer s, or in no orbital, as between the atoms. At the conduction-band bottom it is so large that the named shells are a poor description. Most metals' empty p shells aren't projected on, so their neighbours' counts and shares take in part of that weight."]}, "run_times": {"this_property": ["Our DFT code, r²SCAN+rVV10 single point with density of states (6 atoms, 100 k-points, 1,008-point k-mesh for the density of states): 14 s on 16 vCPUs (Intel Xeon)."]}}